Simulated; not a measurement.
{"reaction": "Ta(CH3)3Cl2 + HBr → Ta(CH3)2BrCl2 + CH4", "what": "Protolysis in the gas: the Br of HBr takes the place of CH3 on Ta, and that leaves with its H.", "about": "One reaction of two uncharged molecules in the gas. The first is a precursor for atomic layer or chemical vapour deposition, a fragment of one or the product of its earlier exchanges, and the other a co-reactant, etchant, by-product or radical that it may meet. Such reactions run where doses overlap, and are only analogues of those on a surface. The reaction was listed by rule, so the same pair may react faster in another way, and its molecules may never have been made. Each is taken as a monomer, though some, such as BH3 and many of Al's, dimerise. Formulas show which atoms are joined, and no multiple bonds.", "method": {"program": "PySCF 2.15.1, in Gaussian basis sets with density fitting. Elements beyond Kr have scalar-relativistic core potentials, and lighter ones no relativity.", "search": "The learned potential OrbMol-v2 searched each molecule's shapes, conformers and spins. It sought the path from random guesses with the bonds half made, and by drawing the free molecules together, and followed each saddle down on both sides. Isomers of one complex are taken to interconvert freely.", "structures": "The lowest few forms of each molecule and the lowest path's saddles were relaxed in ωB97X-D3(BJ), in def2-TZVP with def2-SVP on C and H. So were that path's intermediates, and the reactants' complex and the deepest one where the potential binds them by over 34 kJ/mol, in one whole spin. That functional also gave the harmonic vibrations (by finite differences), the dipoles, the Mayer bond orders and the Hirshfeld charges, whose free atoms are spherical, spin-restricted Hartree–Fock ones.", "energies": "Single points on those structures in def2-TZVPD, with no counterpoise correction. ωB97M-V is the main method, and each molecule has the spin that is lowest in it. Open shells are unrestricted, and so is a singlet saddle, pair's complex or molecule with a partly filled d shell, where ωB97X-D3(BJ) finds that lower. Those states were tested for stability only in that functional, from which the others start. The d⁰ molecules of Cr, Ru and Os were tested too, unless a doubt says otherwise, but are taken as open shells only where all four functionals prefer that by 8 kJ/mol or more, since exact exchange favours it. Other singlet molecules are restricted and untested. r²SCAN has no exact exchange, and usually puts barriers too low. Spin–orbit coupling is left out, but for the levels of free O, OH and halogen atoms, which are from separate first-order PBE0 runs in our DFT code.", "CCSD(T)": "On restricted Hartree–Fock orbitals with a frozen core, in def2-TZVPP, plus MP2's change on going to def2-QZVPP. It isn't extrapolated to a complete basis. Transition metals' outer s and p shells, and the d shells of Ga to Br and In to I, are correlated in these valence bases with no counterpoise correction, which overbinds their saddles and complexes (by up to 26 kJ/mol, or 39%, in a few tests in MP2).", "thermal_terms": "Ideal gases at 1 bar, of rigid rotors with unscaled harmonic vibrations, each in one conformer. The entropy of modes under about 100 cm⁻¹ is damped by Grimme's formula. All the methods share these terms.", "rates": "Transition-state theory from the free reactants over each saddle, with Eckart's tunnelling. That is in series with their meeting, as hard spheres 5 Å across, and with the products' parting, by detailed balance with such a meeting (or for a single product, with its falling apart at kT/h). They're forward rates, in the limit of high pressure, with any complex in a steady state. An error of 10 kJ/mol changes one eightfold at 300 °C. The shared entropies' error can be tenfold too, and isn't in the spread."}, "known_errors": ["Against measurements on small molecules, ωB97M-V missed three of our five marks. Its reaction enthalpies are off by 7 kJ/mol on average (8%) in 27 cases with no transition metal, which passed, and by 20 (24%) in 14 with one, which missed. Its 16 rates of abstraction are off threefold on average, which passed. Its 12 other rates are off twentyfold, and their changes between like cases by 106%, which missed. The worst are its only two of transition metals: Ti(NMe2)4 with NH3 is ten million times too slow, for no known reason, and Fe(CO)4 with H2, which changes spin, 20,000 times too fast. Its 20 activation energies are off by 7 kJ/mol (42%), which missed. In that order CCSD(T), which lacks that Ti case, is off by 6%, 16%, elevenfold, eightfold and 21%. Four more cases have no calculated rate. Nearly all the rates are of silanes and germanes, and none is of Mo, W, Ru, Rh or Ir, nor of an exchange between centres, a silylation, an addition to an oxo or a transfer of O.", "In 47 random cases with a rate, most of them small, a separate search from other random starts gave one over ten times higher in 1 (2%), by 300,000 times, and over ten times lower in 2.", "DFT refines only the potential's lowest saddle for a stage, unless that fails. "], "molecules": {"Ta(CH3)3Cl2": {"spin": "singlet", "reacting_bonds": ["Ta–C 2.14 Å, order 1.10"], "charges_e": ["Ta +0.68"], "dipole_D": 0.05, "symmetry_number": 6}, "HBr": {"spin": "singlet", "reacting_bonds": ["H–Br 1.42 Å, order 0.99"], "dipole_D": 0.95, "symmetry_number": 1}, "Ta(CH3)2BrCl2": {"spin": "singlet", "reacting_bonds": ["Ta–Br 2.43 Å, order 1.14"], "charges_e": ["Ta +0.62"], "dipole_D": 1.35, "symmetry_number": 2}, "CH4": {"spin": "singlet", "reacting_bonds": ["H–C 1.10 Å, order 1.00"], "dipole_D": 0.0, "symmetry_number": 12}}, "reaction_enthalpy_at_298_K_kJ_mol": {"ωB97M-V": -149.5, "PW6B95-D3(BJ)": -159.3, "PBE0-D3(BJ)": -154.1, "r²SCAN-D4": -157.4, "CCSD(T)": -155.1, "range": "9.8 kJ/mol, 6% of their mean size", "signs": "agree"}, "of_which_zero_point_kJ_mol": 12.7, "reaction_entropy_at_298_K_J_mol_K": -8.4, "ωB97M-V_reaction_free_energy_at_1_bar_kJ_mol": {"100 °C": -146.6, "200 °C": -145.8, "300 °C": -144.9, "400 °C": -143.8}, "paths": [{"whole_spin": "singlet", "tries": 128, "path": "The lowest found. A lower one may exist.", "stages": [{"saddle_between": "the reactants' complex and the products' complex, by descents on the potential, whose saddle is like this one", "imaginary_mode_cm-1": "326i", "enthalpy_over_the_free_reactants_at_298_K_kJ_mol": {"ωB97M-V": 28.9, "PW6B95-D3(BJ)": 23.4, "PBE0-D3(BJ)": 16.2, "r²SCAN-D4": 13.5, "CCSD(T)": 21.8, "range": "15.4 kJ/mol, 74% of their mean size", "signs": "agree"}, "of_which_zero_point_kJ_mol": 4.7, "entropy_at_298_K_J_mol_K": -154.7, "parting": ["Ta–C 2.28 Å, order 0.85", "H–Br 1.55 Å, order 0.68"], "forming": ["Ta–Br 3.04 Å, order 0.32", "H–C 1.58 Å, order 0.21"], "charge_on_the_first_reactants_atoms_e": 0.02, "structure_Å": "Ta 0.00 0.00 0.00; C 1.72 0.99 0.78; H 1.42 1.78 1.50; H 2.30 1.47 -0.03; H 2.37 0.28 1.32; C -1.92 0.86 0.87; H -2.50 0.31 1.62; H -2.58 1.50 0.27; H -1.25 1.54 1.45; C 0.80 -1.45 -1.34; H 0.51 -1.30 -2.38; H 1.89 -1.28 -1.24; H 0.58 -2.49 -1.04; Cl -0.25 1.64 -1.61; Cl -0.06 -1.41 1.83; Br -2.39 -1.46 -1.17; H -2.19 -0.31 -0.16"}], "lowest_complexes_found": [{"what": "the reactants' complex", "enthalpy_over_the_free_reactants_at_298_K_kJ_mol": {"ωB97M-V": -10.8, "PW6B95-D3(BJ)": -12.1, "PBE0-D3(BJ)": -11.8, "r²SCAN-D4": -9.8, "range": "2.3 kJ/mol, 21% of their mean size", "signs": "agree"}, "entropy_at_298_K_J_mol_K": -111.0, "parting": ["Ta–C 2.14 Å, order 1.12", "H–Br 1.42 Å, order 0.95"], "forming": ["Ta–Br 4.13 Å, order 0.06", "H–C 3.40 Å, order 0.00"], "charge_on_the_first_reactants_atoms_e": -0.02}]}], "rates": {"°C": [100, 200, 300, 400], "log10_rate_constant_cm3_per_molecule_and_s": {"ωB97M-V": [-18.5, -17.4, -16.7, -16.1], "PW6B95-D3(BJ)": [-17.7, -16.8, -16.2, -15.7], "PBE0-D3(BJ)": [-16.7, -16.0, -15.5, -15.1], "r²SCAN-D4": [-16.3, -15.7, -15.3, -14.9], "CCSD(T)": [-17.5, -16.6, -16.0, -15.6], "range": [2.2, 1.7, 1.4, 1.2]}, "ωB97M-V_log10_chance_per_collision": [-8.9, -7.9, -7.2, -6.7], "ωB97M-V_limited_at_300_°C_by": "a saddle", "ωB97M-V_tunnelling_factor_at_the_highest_saddle": [1.1, 1.0, 1.0, 1.0]}, "run_times": ["search over shapes, conformers and spins, with the learned potential OrbMol-v2, 4 runs (2 to 15 atoms): 9 to 43 s each on 4 vCPUs (AMD EPYC, Intel Xeon).", "ωB97X-D3(BJ) relaxations and vibrations, and single points in four functionals, in PySCF, 2 runs (12 to 15 atoms): 556 to 1,059 s each on 8 vCPUs (AMD EPYC).", "ωB97X-D3(BJ) relaxations and vibrations, and single points in four functionals, in PySCF, 2 runs (2 to 5 atoms): 10 to 15 s each on 4 vCPUs (AMD EPYC).", "search for a reaction's path, with the learned potential OrbMol-v2, 2 runs (17 atoms): 280 to 523 s each on 16 vCPUs (AMD EPYC, Intel Xeon).", "ωB97X-D3(BJ) saddle search and vibrations, and single points in four functionals, in PySCF (17 atoms): 1,253 s on 8 vCPUs (AMD EPYC).", "ωB97X-D3(BJ) relaxation of a complex, its vibrations, and single points in four functionals, in PySCF (17 atoms): 1,791 s on 8 vCPUs (AMD EPYC).", "CCSD(T) in a triple-zeta basis, and MP2 in that and a quadruple-zeta one, in PySCF (17 atoms): 4,800 s on 32 vCPUs (AMD EPYC).", "CCSD(T) in a triple-zeta basis, and MP2 in that and a quadruple-zeta one, in PySCF, 2 runs (12 to 15 atoms): 2,307 to 3,843 s each on 16 vCPUs (AMD EPYC).", "CCSD(T) in a triple-zeta basis, and MP2 in that and a quadruple-zeta one, in PySCF, 2 runs (2 to 5 atoms): 6 to 7 s each on 4 vCPUs (AMD EPYC)."]}